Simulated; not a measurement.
{"formula": "Fr2HBr", "space_group": "R-3m", "property": "band gap", "method": {"name": "HSE06, without phonons or spin–orbit coupling, but for the values that name the coupling", "program": "dft", "known_error": "In our tests on 150 semiconductors to which it gave 1 to 4 eV, HSE06 missed the measured gap by 0.3 eV on average, and was up to about 1 eV too narrow in ionic ones."}, "notes": ["The change that spin–orbit coupling makes to the gap is from HSE06 made self-consistent with it.", "Coordinates of k are in the reciprocal axes of the conventional cell.", "The remaining notes are on the crystal's structure and ground state.", "Nearly all the compounds of Fr from which the hull is built are copies of like elements' compounds, so a missing competing phase is likelier than usual."], "values": {"band_gap_eV": 3.65, "gap_type": "indirect", "valence_top_at": "zone-boundary point k = (0.5, 0, 0.5)", "conduction_bottom_at": "zone-boundary point k = (0, 0, 1.5)", "least_direct_gap_eV": 3.87, "least_direct_gap_at": "zone-boundary point k = (0, 0, 1.5)", "band_gap_with_spin_orbit_eV": 3.61, "least_direct_gap_with_spin_orbit_eV": 3.83}, "structure": {"cell": {"a": 4.835, "c": 24.338}, "sites": [["Fr", "6c", 0, 0, 0.2625], ["H", "3a", 0, 0, 0], ["Br", "3b", 0, 0, 0.5]], "relaxed_in": "r²SCAN+rVV10", "starting_structure": "a guess, made by putting other elements into another crystal's structure, with its cell estimated from like compounds, by learned potentials and a fit to DFT's volumes"}, "ground_state": {"method": "r²SCAN+rVV10", "program": "dft", "energy_above_hull_meV_per_atom": 41, "band_gap_eV": 2.98, "band_gap_with_spin_orbit_eV": 2.96, "magnetic_order": "none"}, "run_times": {"this_property": ["HSE06 single point with band energies, 2 runs (4 atoms): 7 s (64 k-points, bands at 3 k-points) and 9 s (25 k-points, bands at 2 k-points) on 16 vCPUs.", "HSE06+SOC single point with band energies (4 atoms, 25 k-points, bands at 2 k-points): 6.3 min on 16 vCPUs (Intel Xeon).", "Together these used 1.8 vCPU-hours."]}}